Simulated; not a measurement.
{"formula": "GaAsO4·H2O", "space_group": "C2/c", "property": "effective masses", "method": {"name": "r²SCAN without spin–orbit coupling or phonons, as the bare bands' conductivity masses, averaged over each edge's carriers at 300 K", "program": "The DFT code and BoltzTraP2 26.3.1", "known_error": "In our tests against HSE06 with spin–orbit coupling, r²SCAN's mean masses were 8% off for the electrons of 12 semiconductors and 13% off for the holes of nine, which were mostly too light."}, "notes": ["A carrier's mass is the harmonic mean over directions.", "The distance to the next band is the least at one k-point, among the states within 0.1 eV of the edge.", "The remaining notes are on the crystal's structure and ground state.", "The gap in r²SCAN is typically 20 to 30% too narrow, by our tests."], "structure": {"cell": {"a": 6.77, "b": 7.961, "c": 7.372, "beta": 114.36}, "sites": [["Ga", "4c", 0.25, 0.25, 0], ["H", "8f", 0.0837, 0.0464, 0.6971], ["As", "4e", 0, 0.4253, 0.25], ["O", "4e", 0, 0.8778, 0.25], ["O", "8f", 0.0198, 0.308, 0.0699], ["O", "8f", 0.2271, 0.4554, 0.8515]], "relaxed_in": "r²SCAN", "starting_structure": "a guess, made by putting other elements into another crystal's structure, and relaxing or resizing it with learned potentials"}, "values": {"electron_mass_mₑ": 0.42, "electron_masses_by_direction_mₑ": {"at 10° from [10−1]": 0.39, "along b": 0.41, "at 4° from [101]": 0.47}, "electron_density_of_states_mass_mₑ": 0.42, "effective_density_of_conduction_states_at_300_K_per_cm3": 6.8e+18, "conduction_bottom_at": "Γ", "distance_to_the_next_conduction_band_eV": 2.23, "hole_mass_mₑ": 2.4, "hole_masses_by_direction_mₑ": {"at 13° from [10−1]": 2.0, "along b": 2.6, "at 8° from [101]": 2.9}, "hole_density_of_states_mass_mₑ": 2.2, "effective_density_of_valence_states_at_300_K_per_cm3": 8.3e+19, "valence_top_at": "Γ", "distance_to_the_next_valence_band_eV": 0.19}, "ground_state": {"method": "r²SCAN", "program": "dft", "energy_above_hull_meV_per_atom": 0, "magnetic_order": "none"}, "run_times": {"this_property": ["r²SCAN single point with band energies, 5 runs (18 atoms, 48 k-points): from 6 s (bands at 89 k-points) to 12 s (bands at 320 k-points) on 16 vCPUs, summing to 46 s.", "r²SCAN single point with band energies (18 atoms, 48 k-points, bands at 26 k-points): 10 s on 4 vCPUs (Intel Xeon).", "BoltzTraP2, band interpolation and Boltzmann transport (18 atoms, 4 bands, 458 irreducible k-points): 30 s on 4 vCPUs (AMD EPYC).", "Together these used 15 vCPU-minutes."]}}